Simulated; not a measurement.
{"material": "Pnma Sb₂S₃(100) on Fm-3m BaO(100)", "family": "junctions of semiconductors and insulators", "design": {"substrate": "BaO", "film": "Sb2S3", "fit": 1}, "method": "One abrupt interface between two stoichiometric slabs in vacuum, at 0 K, with the film strained to the substrate. Indices are on the axes of each space group's standard setting. Each crystal was relaxed beforehand in r²SCAN+rVV10 in VASP. The learned potential PET-MAD ranked its faces and endings, and with D3 chose the arrangement, and but for magnetic metals and some other magnets set the film's thinning and inner displacements and each slab's far face, which DFT holds as they are. r²SCAN+rVV10 in our DFT code (PAW, 480 eV, dipole correction) relaxed up to 6 Å on each side of the interface, and the same atoms of each slab alone, for up to three pairs of endings. The values are those of the pair with the highest work of separation less the cost of its two cuts, which is the potential's less what the bare slabs gain in DFT. Band edges are those of the unstrained bulk crystals in HSE06, plus any spin–orbit shift from r²SCAN in VASP, lined up by the atoms' potentials in each slab's middle, and followed to the interface along any field there.", "check_against_measurements": {"summary": "The valence offsets were compared with published measurements on 103 pairs, whatever face was measured, and the conduction offsets on 40, many of them derived from measured gaps. They were 0.91 and 0.93 eV off (root mean square). Half of the valence offsets were within 0.38 eV, but 19 missed by over 1 eV, and the worst by 3.9 eV. Sorted afterwards, those with a face that is said to be made neutral by a partly filled plane, or with a warning of a field, did no better than predicting no change, and those with a gap of over 6 eV were about 1.2 eV off. The work and the dipole are unchecked. About a fifth of the library was added after this comparison: most of its magnets, ordered alloys and semimetals, every crystal of over 24 atoms, and those with Pr, Nd or a noble gas.", "properties": {"valence offset": {"bar": "missed, with a mean error in a change of 0.92 eV, against a bar of 0.35 and 1.76 for predicting no change", "least_change_taken_as_resolved": "0.95 eV"}, "conduction offset": {"bar": "missed, with a mean error in a change of 0.70 eV, against a bar of 0.35 and 1.42 for predicting no change", "least_change_taken_as_resolved": "0.95 eV"}}}, "known_limit": "Our DFT code often warns that a k-mesh, which is shifted off Γ, lacks the crystal's symmetry. For 107 bulk crystals with that warning, the HSE06 gaps were within 0.1 eV of VASP's. Its effect on the slabs is untested.", "warnings": ["Nothing tests how far the two crystals would react in time, or whether this interface could be grown. Other faces, endings or oxygen contents can give very different values."], "substrate": {"formula": "BaO", "space_group": "Fm-3m", "lattice_lengths_A": [5.516, 5.516, 5.516], "face": "(100)", "cells_in_the_ending": 1, "outer_planes_before_relaxing": "BaO, BaO at 2.8 Å", "on_the_relaxed_bare_face": "each element's outermost atom lies at a depth of 0.0 Å for Ba and 0.1 Å for O", "hse06_gap_eV": 3.23, "r2scan_rvv10_gap_without_spin_orbit_coupling_eV": 2.27, "spin_orbit_coupling_included": true, "bare_ionisation_energy_eV": 4.07, "bare_electron_affinity_eV": 0.84}, "film": {"formula": "Sb2S3", "space_group": "Pnma", "lattice_lengths_A": [11.443, 3.839, 11.22], "face": "(100)", "cells_in_the_ending": 1, "outer_planes_before_relaxing": "S, SbS at 0.8 Å, SbS at 1.9 Å, SbS at 2.8 Å", "on_the_relaxed_bare_face": "each element's outermost atom lies at a depth of 0.0 Å for S and 0.6 Å for Sb", "note": "The lattice lengths are the unstrained crystal's, and the bare levels the strained film's.", "hse06_gap_eV": 1.78, "r2scan_rvv10_gap_without_spin_orbit_coupling_eV": 1.47, "spin_orbit_coupling_included": true, "bare_ionisation_energy_eV": 5.84, "bare_electron_affinity_eV": 4.05}, "fit": "1 cell of Sb₂S₃(100) on 3 of BaO(100), with [010] along [011], in 45.6 Å² and 82 atoms; the film is strained by +4.3% and +1.6% in the plane and −2.2% along its normal", "values": {"valence_offset_eV": -0.87, "conduction_offset_eV": -2.31, "work_of_separation_J_per_m2": 0.36, "shortest_distance_across_A": 3.26, "interface_dipole_eV": 0.9, "alignment": "staggered (type II), with the lower conduction edge in Sb₂S₃ and the higher valence edge in BaO"}, "standard_errors": {}, "definitions": {"valence_offset_eV": "The film's valence edge less the substrate's.", "conduction_offset_eV": "The film's conduction edge less the substrate's.", "work_of_separation_J_per_m2": "The energy to part the interface into two relaxed slabs, with the film still strained.", "shortest_distance_across_A": "The shortest distance between an atom of the substrate and one of the film.", "interface_dipole_eV": "How far joining raises the film's levels against the substrate's, from where a common vacuum level puts them."}, "search": ["the learned potential PET-MAD, with D3's dispersion, relaxed 32 placings, and has a work of separation of 0.51 J/m² for this one", "BaO ends, before relaxing and in one cell of its face, in BaO, BaO at 2.8 Å", "Sb₂S₃ ends, before relaxing and in one cell of its face, in S, SbS at 0.8 Å, SbS at 1.9 Å, SbS at 2.8 Å"], "other_endings": [], "bonding": "shortest distance across 3.26 Å (S–O, the film's atom first); contacts within 1.17 times their covalent radii and 0.7 Å of both atoms' shortest: S–Ba 6.6 per nm² at 3.35–3.58 Å, Sb–Ba 4.4 per nm² at 3.80–3.90 Å", "structure": {"cell_A": [[3.901, 0.0, 0.0], [0.0, 11.702, 0.0], [0.0, 0.0, 53.76]], "symbols": "Ba O Ba O Ba O Ba O Ba O Ba O Ba O Ba O Ba O Ba O Ba O Ba O Ba O Ba O Ba O Ba O Ba O Ba O Ba O Ba O Ba O S Sb S S Sb Sb S S Sb S S Sb S S Sb Sb S S Sb S S Sb S S Sb Sb S S Sb S S Sb S S Sb Sb S S Sb S", "substrate_atoms": 42, "positions_from_the_learned_potential_A": [[3.9, 3.9, 6.6], [1.95, 1.94, 6.74], [1.95, 1.95, 9.33], [3.89, 3.9, 9.27], [-0.0, 3.9, 12.11], [1.95, 1.95, 12.11], [1.95, 1.95, 14.86], [-0.0, 3.9, 14.86], [-0.0, 3.9, 17.62], [1.95, 1.95, 17.62], [1.95, 1.93, 20.39], [0.01, 3.91, 20.4], [3.88, 0.01, 23.22], [1.98, 1.95, 22.91], [3.9, 7.8, 6.6], [1.95, 5.84, 6.74], [1.95, 5.85, 9.33], [3.89, 7.81, 9.27], [-0.0, 7.8, 12.11], [1.95, 5.85, 12.11], [1.95, 5.85, 14.86], [-0.0, 7.8, 14.86], [-0.0, 7.8, 17.62], [1.95, 5.85, 17.62], [1.96, 5.83, 20.43], [0.0, 7.81, 20.42], [0.04, 3.83, 23.18], [1.96, 5.94, 23.0], [3.9, 11.7, 6.6], [1.95, 9.74, 6.74], [1.95, 9.76, 9.33], [3.89, 0.0, 9.27], [-0.0, 11.7, 12.11], [1.95, 9.75, 12.11], [1.95, 9.75, 14.86], [-0.0, 11.7, 14.86], [0.0, -0.0, 17.62], [1.95, 9.75, 17.62], [1.95, 9.76, 20.42], [0.0, 11.7, 20.37], [3.9, 7.83, 23.15], [1.97, 9.81, 23.0], [0.07, 10.11, 47.16], [2.02, 0.1, 46.52], [2.02, 7.21, 46.45], [0.07, 1.97, 45.49], [0.07, 8.34, 45.32], [2.02, 4.3, 44.58], [2.02, 10.96, 44.24], [0.07, 5.62, 43.59], [0.07, 1.0, 43.24], [2.02, 2.79, 42.6], [0.07, 8.57, 41.57], [2.02, 6.81, 40.93], [2.01, 11.42, 40.67], [0.07, 5.03, 39.89], [0.06, 10.16, 39.64], [2.03, 2.64, 38.94], [2.02, 7.77, 38.68], [0.08, 1.37, 37.91], [0.06, 5.98, 37.64], [2.02, 4.23, 37.01], [0.07, 10.08, 35.99], [2.02, 0.13, 35.34], [2.03, 7.24, 35.09], [0.07, 1.93, 34.3], [0.08, 8.5, 34.05], [2.01, 4.32, 33.34], [2.02, 10.89, 33.08], [0.06, 5.59, 32.31], [0.07, 0.97, 32.04], [2.02, 2.73, 31.4], [0.06, 8.6, 30.34], [2.02, 6.79, 29.8], [2.01, 11.39, 29.34], [0.07, 5.04, 28.81], [0.07, 10.08, 28.36], [2.01, 2.38, 27.75], [2.02, 7.7, 27.47], [0.06, 1.3, 26.56], [0.09, 5.92, 26.55], [2.01, 4.18, 25.97]], "relaxed_positions_A": [[3.9, 3.9, 6.6], [1.95, 1.94, 6.74], [1.95, 1.95, 9.33], [3.89, 3.9, 9.27], [0.0, 3.9, 12.11], [1.95, 1.95, 12.11], [1.95, 1.95, 14.86], [0.0, 3.9, 14.86], [0.0, 3.9, 17.62], [1.95, 1.95, 17.62], [1.96, 1.93, 20.37], [0.0, 3.92, 20.47], [3.9, 0.01, 23.19], [1.96, 1.93, 22.92], [3.9, 7.8, 6.6], [1.95, 5.84, 6.74], [1.95, 5.85, 9.33], [3.89, 7.81, 9.27], [0.0, 7.8, 12.11], [1.95, 5.85, 12.11], [1.95, 5.85, 14.86], [0.0, 7.8, 14.86], [0.0, 7.8, 17.62], [1.95, 5.85, 17.62], [1.95, 5.85, 20.44], [-0.0, 7.79, 20.5], [0.02, 3.81, 23.12], [1.93, 5.9, 23.1], [3.9, 11.7, 6.6], [1.95, 9.74, 6.74], [1.95, 9.76, 9.33], [3.89, 0.0, 9.27], [0.0, 11.7, 12.11], [1.95, 9.75, 12.11], [1.95, 9.75, 14.86], [0.0, 11.7, 14.86], [0.0, 0.0, 17.62], [1.95, 9.75, 17.62], [1.95, 9.77, 20.41], [0.0, 11.69, 20.45], [3.89, 7.85, 23.14], [1.95, 9.78, 23.0], [0.07, 10.09, 47.12], [2.02, 0.08, 46.48], [2.02, 7.19, 46.41], [0.07, 1.95, 45.45], [0.07, 8.32, 45.28], [2.02, 4.28, 44.54], [2.02, 10.94, 44.2], [0.07, 5.6, 43.55], [0.07, 0.98, 43.2], [2.02, 2.77, 42.56], [0.07, 8.55, 41.53], [2.02, 6.79, 40.89], [2.01, 11.4, 40.63], [0.07, 5.01, 39.85], [0.06, 10.13, 39.6], [2.03, 2.62, 38.9], [2.02, 7.75, 38.64], [0.08, 1.35, 37.87], [0.06, 5.96, 37.6], [2.02, 4.21, 36.97], [0.07, 10.06, 35.95], [2.02, 0.11, 35.3], [2.03, 7.22, 35.05], [0.07, 1.9, 34.26], [0.08, 8.48, 34.01], [2.01, 4.3, 33.3], [2.02, 10.87, 33.04], [0.06, 5.57, 32.27], [0.07, 0.95, 32.0], [2.02, 2.71, 31.36], [0.06, 8.59, 30.31], [2.02, 6.78, 29.7], [2.01, 11.4, 29.36], [0.07, 5.04, 28.7], [0.07, 10.11, 28.35], [2.0, 2.44, 27.69], [2.01, 7.73, 27.42], [0.05, 1.31, 26.53], [0.15, 5.92, 26.4], [2.02, 4.17, 25.85]], "largest_force_eV_per_A": 0.022}, "run_times": ["structure search with the learned potential PET-MAD and D3 (82 atoms): 186 s on 16 vCPUs (AMD EPYC).", "r²SCAN+rVV10 potentials and edges of a bulk crystal in our DFT code, 2 runs (2 to 20 atoms): 4 to 6 s each on 16 vCPUs (AMD EPYC).", "HSE06 band edges of a bulk crystal in our DFT code, 2 runs (2 to 20 atoms): 5 to 18 s each on 16 vCPUs (AMD EPYC).", "r²SCAN+rVV10 relaxation of a slab in our DFT code, 3 runs (40 to 82 atoms): 30 to 303 s each on 16 vCPUs (AMD EPYC, Intel Xeon).", "r²SCAN+rVV10 single point of a slab in our DFT code, 3 runs (40 to 82 atoms): 25 to 89 s each on 16 vCPUs (AMD EPYC, Intel Xeon)."]}